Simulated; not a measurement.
{"material": "P4/nmm WO₃(001) on Pm-3m LaAlO₃(100)", "family": "junctions of semiconductors and insulators", "design": {"substrate": "LaAlO3 Pm-3m", "film": "WO3", "fit": 1}, "method": "One abrupt interface between two stoichiometric slabs in vacuum, at 0 K, with the film strained to the substrate. Indices are on the axes of each space group's standard setting. Each crystal was relaxed beforehand in r²SCAN+rVV10 in VASP. The learned potential PET-MAD ranked its faces and endings, and with D3 chose the arrangement, and but for magnetic metals and some other magnets set the film's thinning and inner displacements and each slab's far face, which DFT holds as they are. r²SCAN+rVV10 in our DFT code (PAW, 480 eV, dipole correction) relaxed up to 6 Å on each side of the interface, and the same atoms of each slab alone, for up to three pairs of endings. The values are those of the pair with the highest work of separation less the cost of its two cuts, which is the potential's less what the bare slabs gain in DFT. Band edges are those of the unstrained bulk crystals in HSE06, plus any spin–orbit shift from r²SCAN in VASP, lined up by the atoms' potentials in each slab's middle, and followed to the interface along any field there.", "check_against_measurements": {"summary": "The valence offsets were compared with published measurements on 103 pairs, whatever face was measured, and the conduction offsets on 40, many of them derived from measured gaps. They were 0.91 and 0.93 eV off (root mean square). Half of the valence offsets were within 0.38 eV, but 19 missed by over 1 eV, and the worst by 3.9 eV. Sorted afterwards, those with a face that is said to be made neutral by a partly filled plane, or with a warning of a field, did no better than predicting no change, and those with a gap of over 6 eV were about 1.2 eV off. The work and the dipole are unchecked. About a fifth of the library was added after this comparison: most of its magnets, ordered alloys and semimetals, every crystal of over 24 atoms, and those with Pr, Nd or a noble gas.", "properties": {"valence offset": {"bar": "missed, with a mean error in a change of 0.92 eV, against a bar of 0.35 and 1.76 for predicting no change", "least_change_taken_as_resolved": "0.95 eV"}, "conduction offset": {"bar": "missed, with a mean error in a change of 0.70 eV, against a bar of 0.35 and 1.42 for predicting no change", "least_change_taken_as_resolved": "0.95 eV"}}}, "warnings": ["Nothing tests how far the two crystals would react in time, or whether this interface could be grown. Other faces, endings or oxygen contents can give very different values."], "caution": "Some of these results are doubtful; see the notes after them.", "substrate": {"formula": "LaAlO3", "space_group": "Pm-3m", "lattice_lengths_A": [3.775, 3.775, 3.775], "face": "(100)", "cells_in_the_ending": 4, "outer_planes_before_relaxing": "O, La₄O₄ at 1.9 Å", "on_the_relaxed_bare_face": "each element's outermost atom lies at a depth of 0.0 Å for O, 1.3 Å for La and 3.3 Å for Al", "hse06_gap_eV": 4.87, "r2scan_rvv10_gap_without_spin_orbit_coupling_eV": 4.0, "spin_orbit_coupling_included": true, "bare_ionisation_energy_eV": 6.21, "bare_electron_affinity_eV": 1.35}, "film": {"formula": "WO3", "space_group": "P4/nmm", "lattice_lengths_A": [5.302, 5.302, 3.92], "face": "(001)", "cells_in_the_ending": 1, "outer_planes_before_relaxing": "O, WO₄ at 2.0 Å, W at 2.3 Å (the cut goes through a plane of O₂, and leaves it partly filled, with O)", "on_the_relaxed_bare_face": "each element's outermost atom lies at a depth of 0.0 Å for O and 1.7 Å for W", "note": "The lattice lengths are the unstrained crystal's, and the bare levels the strained film's.", "hse06_gap_eV": 1.66, "r2scan_rvv10_gap_without_spin_orbit_coupling_eV": 0.94, "spin_orbit_coupling_included": true, "bare_ionisation_energy_eV": 8.56, "bare_electron_affinity_eV": 6.9}, "fit": "2 cells of WO₃(001) on 4 of LaAlO₃(100), with [1-10] along [010], in 57.0 Å² and 196 atoms; the film is strained by +0.7% and +0.7% in the plane and +0.1% along its normal", "values": {"valence_offset_eV": -0.6, "conduction_offset_eV": -3.8, "work_of_separation_J_per_m2": 1.38, "shortest_distance_across_A": 1.83, "interface_dipole_eV": 1.75, "alignment": "staggered (type II), with the lower conduction edge in WO₃ and the higher valence edge in LaAlO₃"}, "standard_errors": {}, "definitions": {"valence_offset_eV": "The film's valence edge less the substrate's.", "conduction_offset_eV": "The film's conduction edge less the substrate's.", "work_of_separation_J_per_m2": "The energy to part the interface into two relaxed slabs, with the film still strained.", "shortest_distance_across_A": "The shortest distance between an atom of the substrate and one of the film.", "interface_dipole_eV": "How far joining raises the film's levels against the substrate's, from where a common vacuum level puts them."}, "search": ["the learned potential PET-MAD, with D3's dispersion, relaxed 30 placings of 3 pairs of endings, and has a work of separation of 1.43 J/m² for this one", "LaAlO₃(100) is made neutral by a partly filled outer plane, and ends, before relaxing and in 4 cells of its face, in O, La₄O₄ at 1.9 Å", "WO₃ ends, before relaxing and in one cell of its face, in O, WO₄ at 2.0 Å, W at 2.3 Å (the cut goes through a plane of O₂, and leaves it partly filled, with O)"], "other_endings": ["in the same DFT with LaAlO₃ ending in Al₄O₇, La₄O₄ at 1.9 Å, which ranks 0.76 J/m² behind: valence offset −1.22 eV, conduction offset −4.43 eV, dipole +0.27 eV and work of separation 0.63 J/m², with a bare ionisation energy of 7.07 eV for LaAlO₃ and O–Al nearest across (its joined cell's furthest atom, of O, moved 0.26 Å; less sure, for a field in a slab and charge in r²SCAN's own bands)", "in the same DFT with LaAlO₃ ending in La₂O₂, Al₄O₈ at 1.9 Å, which ranks 1.10 J/m² behind: valence offset −1.14 eV, conduction offset −4.35 eV, dipole +2.46 eV and work of separation 0.47 J/m², with a bare ionisation energy of 4.96 eV for LaAlO₃ and O–O nearest across (its joined cell's furthest atom, of O, moved 0.36 Å; less sure, for a field in a slab and charge in r²SCAN's own bands)"], "bonding": "shortest distance across 1.83 Å (W–O, the film's atom first); contacts within 1.17 times their covalent radii and 0.7 Å of both atoms' shortest: W–O 1.8 per nm² at 1.83 Å, O–La 7.0 per nm² at 2.54–2.67 Å", "structure": {"cell_A": [[7.55, 0.0, 0.0], [0.0, 7.55, 0.0], [0.0, 0.0, 56.0]], "symbols": "Al O O Al O O Al O O Al O La O La O La O La O Al O O Al O O Al O O Al O O La O La O La O La O Al O O Al O O Al O O Al O O La O La O La O La O Al O O Al O O Al O O Al O O La O La O La O La O Al O O Al O O Al O O Al O O La O La O La O La O O O W O O O O W O O W O O O O W O O W O O O O W O O W O O O O W O O W O O O O W O O W O O O O W O O W O O O O W O O W O O O O W O O W O O O O W O O W O O O O W O O W O O O O W O O W O O O O W O", "substrate_atoms": 100, "positions_from_the_learned_potential_A": [[5.66, 5.63, 6.92], [0.11, 5.53, 6.87], [5.66, 7.55, 6.88], [5.66, 1.92, 6.92], [0.11, 2.02, 6.87], [5.66, 3.77, 6.97], [1.89, 5.84, 7.03], [3.66, 5.53, 6.87], [1.89, 7.55, 7.16], [1.89, 1.71, 7.03], [3.66, 2.02, 6.87], [7.48, 0.0, 8.75], [5.66, 5.71, 8.77], [7.48, 3.78, 8.75], [5.66, 1.83, 8.77], [3.85, 0.0, 8.75], [1.89, 5.41, 8.77], [3.84, 3.78, 8.75], [1.89, 2.13, 8.77], [5.66, 5.67, 10.68], [7.54, 5.67, 10.65], [5.67, 7.55, 10.68], [5.66, 1.88, 10.68], [7.54, 1.87, 10.66], [5.66, 3.77, 10.62], [1.89, 5.63, 10.66], [3.78, 5.68, 10.65], [1.89, 7.55, 10.54], [1.89, 1.91, 10.66], [3.78, 1.87, 10.65], [1.89, 3.77, 10.79], [0.0, 0.0, 12.54], [5.66, 5.66, 12.54], [0.0, 3.77, 12.54], [5.66, 1.89, 12.54], [3.77, 0.0, 12.54], [1.89, 5.66, 12.54], [3.77, 3.77, 12.54], [1.89, 1.89, 12.54], [5.66, 5.66, 14.42], [0.0, 5.66, 14.42], [5.66, 0.0, 14.42], [5.66, 1.89, 14.42], [0.0, 1.89, 14.42], [5.66, 3.77, 14.42], [1.89, 5.66, 14.42], [3.77, 5.66, 14.42], [1.89, 0.0, 14.42], [1.89, 1.89, 14.42], [3.77, 1.89, 14.42], [1.89, 3.77, 14.42], [0.0, 0.0, 16.31], [5.66, 5.66, 16.31], [0.0, 3.77, 16.31], [5.66, 1.89, 16.31], [3.77, 0.0, 16.31], [1.89, 5.66, 16.31], [3.77, 3.77, 16.31], [1.89, 1.89, 16.31], [5.66, 5.66, 18.2], [0.0, 5.66, 18.2], [5.66, 0.0, 18.2], [5.66, 1.89, 18.2], [0.0, 1.89, 18.2], [5.66, 3.77, 18.2], [1.89, 5.66, 18.2], [3.77, 5.66, 18.2], [1.89, 0.0, 18.2], [1.89, 1.89, 18.2], [3.77, 1.89, 18.2], [1.89, 3.77, 18.2], [7.54, 7.55, 20.09], [5.63, 5.55, 20.1], [7.51, 3.78, 20.14], [5.62, 2.01, 20.1], [3.76, 0.0, 20.09], [1.94, 5.74, 20.08], [3.77, 3.78, 20.11], [1.96, 1.81, 20.08], [5.71, 5.67, 22.03], [0.0, 5.87, 21.87], [5.48, 0.0, 21.76], [5.72, 1.89, 22.02], [0.01, 1.69, 21.83], [5.89, 3.78, 22.2], [1.87, 5.64, 21.97], [3.8, 5.52, 22.08], [2.07, 7.55, 22.1], [1.86, 1.91, 21.97], [3.8, 2.04, 22.1], [1.79, 3.77, 21.76], [0.17, 0.01, 23.87], [5.77, 6.0, 23.92], [0.05, 3.78, 24.2], [5.82, 1.55, 23.9], [3.97, 0.03, 23.77], [1.71, 5.43, 23.81], [3.63, 3.8, 23.89], [1.67, 2.09, 23.8], [2.34, 3.68, 25.81], [5.92, 7.46, 49.13], [5.93, 7.45, 47.45], [2.14, 5.6, 47.18], [3.99, 7.46, 47.18], [5.9, 5.53, 47.18], [4.06, 3.67, 47.19], [2.15, 7.45, 46.79], [5.92, 7.46, 45.08], [2.14, 7.45, 45.07], [5.92, 7.46, 43.33], [2.15, 5.57, 43.08], [4.03, 7.46, 43.08], [5.91, 5.57, 43.08], [4.03, 3.68, 43.08], [2.14, 7.46, 42.83], [5.92, 7.46, 41.16], [2.14, 7.46, 41.08], [5.92, 7.46, 39.4], [2.15, 5.57, 39.15], [4.03, 7.46, 39.16], [5.91, 5.57, 39.15], [4.03, 3.68, 39.16], [2.14, 7.46, 38.91], [5.92, 7.46, 37.23], [2.14, 7.46, 37.15], [5.92, 7.46, 35.48], [2.15, 5.57, 35.23], [4.03, 7.46, 35.23], [5.91, 5.57, 35.23], [4.03, 3.68, 35.23], [2.14, 7.46, 34.98], [5.92, 7.46, 33.31], [2.14, 7.46, 33.23], [5.92, 7.46, 31.55], [2.15, 5.57, 31.3], [4.03, 7.46, 31.31], [5.91, 5.57, 31.3], [4.03, 3.68, 31.31], [2.13, 7.45, 31.1], [6.1, 7.46, 29.4], [2.1, 7.45, 29.31], [5.92, 7.3, 27.7], [2.05, 5.6, 27.48], [4.01, 0.02, 27.29], [5.55, 5.53, 27.55], [3.85, 3.35, 27.76], [2.18, 7.35, 27.24], [2.17, 7.49, 25.46], [2.14, 3.68, 49.13], [2.16, 3.68, 47.45], [5.92, 1.83, 47.18], [0.22, 3.69, 47.18], [2.13, 1.76, 47.18], [0.29, 7.45, 47.19], [5.93, 3.68, 46.79], [2.14, 3.68, 45.08], [5.92, 3.68, 45.07], [2.14, 3.68, 43.33], [5.92, 1.79, 43.08], [0.25, 3.69, 43.08], [2.14, 1.79, 43.08], [0.26, 7.45, 43.08], [5.92, 3.68, 42.83], [2.14, 3.68, 41.16], [5.92, 3.68, 41.08], [2.14, 3.68, 39.4], [5.92, 1.79, 39.15], [0.25, 3.69, 39.16], [2.14, 1.79, 39.15], [0.26, 7.45, 39.16], [5.92, 3.68, 38.91], [2.14, 3.68, 37.23], [5.92, 3.68, 37.15], [2.14, 3.68, 35.48], [5.92, 1.79, 35.23], [0.25, 3.69, 35.23], [2.14, 1.79, 35.23], [0.26, 7.45, 35.23], [5.92, 3.68, 34.98], [2.14, 3.68, 33.31], [5.92, 3.68, 33.23], [2.14, 3.68, 31.55], [5.92, 1.79, 31.3], [0.25, 3.69, 31.31], [2.14, 1.79, 31.3], [0.26, 7.45, 31.31], [5.94, 3.68, 31.12], [1.86, 3.71, 29.33], [6.0, 3.64, 29.32], [1.76, 3.5, 27.55], [5.91, 1.68, 27.32], [0.01, 3.79, 27.06], [1.67, 1.66, 27.53], [7.54, 7.21, 26.9], [5.54, 3.5, 27.35], [5.4, 3.73, 25.58]], "relaxed_positions_A": [[5.66, 5.63, 6.92], [0.11, 5.53, 6.87], [5.66, 7.55, 6.88], [5.66, 1.92, 6.92], [0.11, 2.02, 6.87], [5.66, 3.77, 6.97], [1.89, 5.84, 7.03], [3.66, 5.53, 6.87], [1.89, 7.55, 7.16], [1.89, 1.71, 7.03], [3.66, 2.02, 6.87], [7.48, 0.0, 8.75], [5.66, 5.71, 8.77], [7.48, 3.78, 8.75], [5.66, 1.83, 8.77], [3.85, 0.0, 8.75], [1.89, 5.41, 8.77], [3.84, 3.78, 8.75], [1.89, 2.13, 8.77], [5.66, 5.67, 10.68], [7.54, 5.67, 10.65], [5.67, 7.55, 10.68], [5.66, 1.88, 10.68], [7.54, 1.87, 10.66], [5.66, 3.77, 10.62], [1.89, 5.63, 10.66], [3.78, 5.68, 10.65], [1.89, 7.55, 10.54], [1.89, 1.91, 10.66], [3.78, 1.87, 10.65], [1.89, 3.77, 10.79], [0.0, 0.0, 12.54], [5.66, 5.66, 12.54], [0.0, 3.77, 12.54], [5.66, 1.89, 12.54], [3.77, 0.0, 12.54], [1.89, 5.66, 12.54], [3.77, 3.77, 12.54], [1.89, 1.89, 12.54], [5.66, 5.66, 14.42], [0.0, 5.66, 14.42], [5.66, 0.0, 14.42], [5.66, 1.89, 14.42], [0.0, 1.89, 14.42], [5.66, 3.77, 14.42], [1.89, 5.66, 14.42], [3.77, 5.66, 14.42], [1.89, 0.0, 14.42], [1.89, 1.89, 14.42], [3.77, 1.89, 14.42], [1.89, 3.77, 14.42], [0.0, 0.0, 16.31], [5.66, 5.66, 16.31], [0.0, 3.77, 16.31], [5.66, 1.89, 16.31], [3.77, 0.0, 16.31], [1.89, 5.66, 16.31], [3.77, 3.77, 16.31], [1.89, 1.89, 16.31], [5.66, 5.66, 18.2], [0.0, 5.66, 18.2], [5.66, 0.0, 18.2], [5.66, 1.89, 18.2], [0.0, 1.89, 18.2], [5.66, 3.77, 18.2], [1.89, 5.66, 18.2], [3.77, 5.66, 18.2], [1.89, 0.0, 18.2], [1.89, 1.89, 18.2], [3.77, 1.89, 18.2], [1.89, 3.77, 18.2], [7.55, 7.55, 20.08], [5.65, 5.56, 20.11], [7.52, 3.77, 20.1], [5.64, 1.99, 20.11], [3.76, -0.0, 20.07], [1.92, 5.73, 20.1], [3.77, 3.77, 20.09], [1.93, 1.81, 20.1], [5.69, 5.68, 22.03], [0.0, 5.84, 21.95], [5.5, 0.0, 21.8], [5.69, 1.88, 22.03], [0.0, 1.71, 21.94], [5.86, 3.78, 22.21], [1.89, 5.64, 21.99], [3.8, 5.51, 22.07], [2.06, 7.55, 22.1], [1.89, 1.91, 21.99], [3.8, 2.04, 22.08], [1.75, 3.77, 21.82], [0.11, -0.0, 23.83], [5.72, 5.99, 23.94], [0.1, 3.77, 23.97], [5.74, 1.56, 23.92], [3.9, 0.01, 23.8], [1.79, 5.45, 23.84], [3.69, 3.78, 23.92], [1.78, 2.08, 23.84], [2.37, 3.72, 25.95], [5.93, 7.5, 49.26], [5.95, 7.49, 47.58], [2.16, 5.64, 47.31], [4.01, 7.5, 47.32], [5.92, 5.57, 47.32], [4.08, 3.71, 47.32], [2.17, 7.49, 46.92], [5.93, 7.5, 45.21], [2.16, 7.49, 45.2], [5.93, 7.5, 43.46], [2.16, 5.61, 43.21], [4.05, 7.5, 43.21], [5.93, 5.61, 43.21], [4.05, 3.72, 43.21], [2.16, 7.49, 42.96], [5.93, 7.5, 41.29], [2.16, 7.49, 41.21], [5.93, 7.5, 39.53], [2.16, 5.61, 39.29], [4.05, 7.5, 39.29], [5.93, 5.61, 39.28], [4.05, 3.72, 39.29], [2.16, 7.49, 39.04], [5.93, 7.5, 37.36], [2.16, 7.49, 37.28], [5.93, 7.5, 35.61], [2.16, 5.61, 35.36], [4.05, 7.5, 35.36], [5.93, 5.61, 35.36], [4.05, 3.72, 35.36], [2.16, 7.49, 35.11], [5.93, 7.5, 33.44], [2.16, 7.49, 33.36], [5.93, 7.5, 31.68], [2.16, 5.61, 31.44], [4.05, 7.5, 31.44], [5.93, 5.61, 31.44], [4.05, 3.72, 31.44], [2.16, 7.49, 31.2], [5.96, 7.5, 29.55], [2.16, 7.49, 29.44], [5.94, 7.35, 27.83], [2.26, 5.66, 27.62], [4.06, 0.15, 27.27], [5.56, 5.59, 27.61], [3.98, 3.39, 27.83], [2.22, 7.42, 27.32], [2.05, 7.51, 25.57], [2.16, 3.72, 49.26], [2.17, 3.72, 47.58], [5.93, 1.86, 47.31], [0.23, 3.73, 47.32], [2.14, 1.8, 47.32], [0.3, 7.49, 47.32], [5.94, 3.72, 46.92], [2.16, 3.72, 45.21], [5.94, 3.72, 45.2], [2.16, 3.72, 43.46], [5.94, 1.83, 43.21], [0.27, 3.73, 43.21], [2.15, 1.83, 43.21], [0.27, 7.49, 43.21], [5.93, 3.72, 42.96], [2.16, 3.72, 41.29], [5.93, 3.72, 41.21], [2.16, 3.72, 39.53], [5.94, 1.83, 39.29], [0.27, 3.73, 39.29], [2.15, 1.83, 39.28], [0.27, 7.49, 39.29], [5.93, 3.72, 39.04], [2.16, 3.72, 37.36], [5.93, 3.72, 37.28], [2.16, 3.72, 35.61], [5.94, 1.83, 35.36], [0.27, 3.73, 35.36], [2.15, 1.83, 35.36], [0.27, 7.49, 35.36], [5.93, 3.72, 35.11], [2.16, 3.72, 33.44], [5.93, 3.72, 33.36], [2.16, 3.72, 31.68], [5.94, 1.83, 31.44], [0.27, 3.73, 31.44], [2.15, 1.83, 31.44], [0.27, 7.49, 31.44], [5.94, 3.72, 31.22], [2.03, 3.75, 29.53], [5.99, 3.69, 29.46], [1.89, 3.59, 27.71], [6.07, 1.73, 27.42], [0.11, 3.91, 27.4], [1.76, 1.73, 27.66], [7.65, 7.22, 27.28], [5.68, 3.54, 27.39], [5.57, 3.74, 25.63]], "largest_force_eV_per_A": 0.079}, "notes_on_the_results": {"warnings": ["LaAlO₃'s bare levels, and so the dipole, are those of its partly filled plane, and may be far from a real surface's. So may the line-up, where the crystals hardly bond.", "The slab of WO₃ carries a field, by which its levels are put 0.13 eV lower at the interface than in its middle. The values are less sure for that.", "WO₃'s bare levels, and so the dipole, are those of its partly filled plane, and may be far from a real surface's. So may the line-up, where the crystals hardly bond."]}, "run_times": ["structure search with the learned potential PET-MAD and D3 (196 atoms): 795 s on 16 vCPUs (AMD EPYC).", "r²SCAN+rVV10 potentials and edges of a bulk crystal in our DFT code, 2 runs (5 to 8 atoms): 4 to 8 s each on 16 vCPUs (AMD EPYC, Intel Xeon).", "HSE06 band edges of a bulk crystal in our DFT code, 2 runs (5 to 8 atoms): 5 s each on 16 vCPUs (AMD EPYC).", "r²SCAN+rVV10 relaxation of a slab in our DFT code, 7 runs (96 to 196 atoms): 39 to 1,879 s each on 16 vCPUs (AMD EPYC, Intel Xeon).", "r²SCAN+rVV10 single point of a slab in our DFT code, 7 runs (96 to 196 atoms): 64 to 362 s each on 16 vCPUs (AMD EPYC)."]}